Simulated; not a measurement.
{"film": "amorphous Ga–Zn oxide (Ga:Zn = 5:1)", "defect": "one H in an oxygen vacancy", "series": "Single H atoms in oxygen vacancies in amorphous Ga–Zn oxide (Ga:Zn = 5:1), from site to site", "method": "Plane-wave PAW DFT in our DFT code, at the one k-point (¼, ¼, ¼) and at the film's own fixed lattice. r²SCAN found the structures, with the middle of a smooth cutoff at 330 eV in the searches and then at 540 eV. HSE06, DD-PBE0 and HISS are single points at those structures, at 510 eV. DD-PBE0 has 1/ε∞ = 0.309 of exact exchange, by the film's calculated ε∞, and HISS is a double range-separated hybrid. An even number of electrons was relaxed without spin, and then tested for a lower magnetic state in r²SCAN, but in the hybrids only at saddles with a narrow gap. \"HSE06, relaxed\" is no single point, but has each structure converged again in HSE06. At each charge DFT relaxed starting structures about the site, and for a full shell that stayed there a learned potential proposed more. The lowest form at the site was taken, which needn't be the lowest in the cell. Where hops were searched, it then settled, step by step, into any lower minimum that it reaches with its electrons kept, either over less than 0.2 eV or, if that minimum is no hop away, by a way no higher than its lowest hop. Values are for the settled form unless they say otherwise. Only forms with the H on metal were searched, and a hydroxyl beside trapped electrons may lie lower. Further electrons count as the defect's if a metal within 4.2 Å of the H has a good share of them, so their trap may be a new bond beside it. Some starts at −1 moved metals or an O by 1 to 3 Å to make room for one, and how fast such a form arises is unknown. The learned potential followed up only the first round of those starts, and only where that gave a new or lower form. A hop moves an O or H by over 1.5 Å to another site, or changes what an H is bonded to. It keeps any trapped electrons at every minimum and saddle on its way, and in r²SCAN has a barrier back of at least 0.15 eV. Its barrier is r²SCAN's highest saddle over the start, with no zero-point energy or correction for images. Where it has several, those within 0.1 eV of that one were tested too, and some lower ones, as where its prefactor is large. Its rate adds the waiting time over any of them that lengthens the wait by a quarter or more in some method. An untested one may still be the slowest. A rate is along that one way, and counts no time in any minimum but the start. A hop's end may fall further. A single hop may be undone, so these aren't the activation energies of diffusion. Climbing-image nudged elastic bands (NEBs) ran towards the likeliest neighbouring minima. A saddle was sought at each hump, and any that converged was relaxed down both sides, until saddles, or NEBs with no hump, joined the two ends, or a few rounds had run. The lowest hops found are given, with each sort of end in turn. Rates are from harmonic transition-state theory with quantum modes and no thermal expansion, times Skodje and Truhlar's tunnelling factor for a parabolic barrier. A prefactor is one saddle's rate divided by exp(−barrier/kT), so it includes the zero-point energy, which the barrier leaves out. Every method's rate has r²SCAN's prefactor, in which any other mode within 15 cm⁻¹ of zero counts as 15. The modes are the whole cell's, at the lower cutoff. Structures and charges are r²SCAN's. In, Ga and Zn count as bonded to O within 2.65, 2.35 and 2.5 Å, and to H within 2.45, 2.2 and 2.25. A bond to O is broken or made if it passes that by 0.15 Å on both sides. Coordinates are in Å from the O, the vacant site, the H or the middle of two H.", "film's_making": "The film is modelled by 8 cubic, periodic and stoichiometric cells of 174 atoms, with no surface and no hydrogen of their own. A learned potential cooled each from a melt, at 10 K/ps from 1,900 to 700 K, at no pressure. r²SCAN relaxed the cells to zero pressure, though a cube keeps a shear stress of about 1 GPa, and aged them: it put a vacancy (neutral, and +2) or a proton at each O, or a hydride beside each metal atom, relaxed, undid that and relaxed again, and kept any form that was over 0.04 eV lower with no O–O or metal–metal bond. A wider search can still find lower ones. A sputtered or ALD film isn't made so, and its structure may differ.", "known_errors": "At 34 sites r²SCAN's search was repeated with twice the effort and another seed. Of their 50 lowest barriers, 37 stayed within 0.05 eV. The rest moved by a median of 24%, and three several-fold, mostly as the defect began in another form. At the full cutoff and with opposite finite differences, 12 hops' r²SCAN prefactors moved by 0.08 of a decade (root mean square; 20%), but the harmonic approximation itself wasn't tested. Converged again in cells eight times as large, in r²SCAN at the lower cutoff, 61 barriers moved by 0.10 eV (root mean square; 12% of their mean), and most where the defect rearranges the film widely. Nine more had saddles whose filled level lay over r²SCAN's conduction edge or within 0.3 eV of it, and at least four of those ionised. Even with their electrons kept at the defect, the nine fell by 25% on average (17% in HSE06 at those structures), and two by over 75%. At the same structures, 31 r²SCAN barriers differed in VASP by 0.05 eV (root mean square; 6%). Against the RPA at the same structures, 36 barriers of defects with H were on average 12% lower in r²SCAN, and 7 to 8% in HSE06 and DD-PBE0, while HISS's scattered by 12%. For 24 of bare vacancies, the root mean square difference was 5% in HSE06 and DD-PBE0, 10% in r²SCAN and 14% in HISS.", "lab_check": "We found no measured barrier or rate that is known to be this defect's, so these values are unchecked. Models of films' anneals and transistors' drift that were built on like calculations have missed their tests against measurements.", "cell": {"atoms": "Ga60 Zn12 O102", "side_Å": 12.89, "film's_density_g/cm³": 5.2}, "site": "cell 2, site 108 (Ga3), an O that was chosen at random, apart from its cell's others", "charges": [{"charge": "+1", "start": {"vacant_O_site_in_the_perfect_film": {"its_metals_(and_how_many_O_each_has)": "Ga at 1.79 Å (4 O), Ga at 1.88 Å (4 O), Ga at 1.91 Å (5 O)", "Bader_charge_e": -1.31, "electron's_potential_energy_over_the_mean_at_O_eV": -0.79}, "hydrogen_is": "H on metal", "hydrogen": [{"nearest_O_Å": 2.568, "its_metals": "Ga at 1.62 Å (3 O), Ga at 1.67 Å (3 O)", "Bader_charge_e": -0.46}]}, "search": "59 relaxations at neighbouring places, 35 NEBs and 46 saddles", "hops": [{"hop": "the O about the H rearrange", "saddles_on_the_way": 2, "at_the_highest": "a rearrangement on the way", "H_moves_Å": [1.17], "film's_change": {"furthest_move": "O by 1.70 Å", "move_over_0.5_Å": "4 O and 1 Zn", "bonds_broken": "2 Ga–O and 1 Zn–O", "bonds_made": "4 Ga–O and 2 Zn–O"}, "saddle": {"its_unstable_mode_moves_most": "O", "hydrogen": [{"nearest_O_Å": 2.536, "its_metals": "Ga at 1.56 Å (3 O), Ga at 1.72 Å (3 O)", "Bader_charge_e": -0.45}], "moving_O's_metals": "Ga at 1.78 Å (3 O), Ga at 1.81 Å (4 O)", "atoms_within_3.5_Å_of_the_moving_O_xyz": "O 0.00 0.00 0.00; Ga 0.81 1.39 0.76; Ga 0.51 -0.39 -1.70; Ga -1.75 1.57 -0.89; O -1.17 0.26 -2.33; O -0.24 2.71 -0.01; O -0.77 -2.74 -0.11; H 2.33 1.66 0.54; O 0.13 1.79 2.41; O 1.83 0.63 -2.46; O 0.34 -1.98 -2.59; O -2.55 2.18 0.83", "imaginary_wavenumber_cm⁻¹": 133}, "end": {"hydrogen_is": "H on metal", "hydrogen": [{"nearest_O_Å": 2.286, "its_metals": "Ga at 1.58 Å (3 O), Ga at 1.91 Å (4 O)", "Bader_charge_e": -0.43}]}, "end_over_the_start_eV": {"r²SCAN": -0.4, "HSE06": -0.46, "DD-PBE0": -0.51, "HISS": -0.53, "HSE06, relaxed": -0.47}, "barrier_eV": {"r²SCAN": 0.28, "HSE06": 0.31, "DD-PBE0": 0.32, "HISS": 0.37, "HSE06, relaxed": 0.32}, "barrier's_range_across_methods": {"eV": 0.1, "percent_of_their_mean": 31}, "zero-point_change_eV": -0.04, "other_saddles_that_slow_it": [{"over_r²SCAN's_highest_eV": {"r²SCAN": -0.01, "HSE06": -0.07, "DD-PBE0": -0.13, "HISS": -0.22}, "imaginary_wavenumber_cm⁻¹": 74, "zero-point_change_eV": 0.03, "prefactor_THz": {"100 °C": 0.43, "250 °C": 0.5, "400 °C": 0.54}}], "rates": {"100 °C": {"prefactor_THz": 8.9, "log10_of_the_rate_per_second": {"r²SCAN": 8.0, "HSE06": 8.2, "DD-PBE0": 8.4, "HISS": 7.9, "HSE06, relaxed": 8.2}, "range_in_decades": 0.5, "H's_rate_over_D's": 1.0}, "250 °C": {"prefactor_THz": 7.6, "log10_of_the_rate_per_second": {"r²SCAN": 9.1, "HSE06": 9.3, "DD-PBE0": 9.5, "HISS": 9.2, "HSE06, relaxed": 9.2}, "range_in_decades": 0.4, "H's_rate_over_D's": 1.0}, "400 °C": {"prefactor_THz": 7.2, "log10_of_the_rate_per_second": {"r²SCAN": 9.7, "HSE06": 9.8, "DD-PBE0": 10.0, "HISS": 9.9, "HSE06, relaxed": 9.8}, "range_in_decades": 0.4, "H's_rate_over_D's": 1.0}}, "notes": ["Its rates, and H's over D's (in r²SCAN), count the other saddle given too, while the barrier and the prefactor beside them are those of r²SCAN's highest alone. A height over it is from single points at both saddles, as the search left them, with spin tested only at a narrow gap. Relaxed HSE06 takes HSE06's."]}, {"hop": "from H on metal to a hydroxyl", "saddles_on_the_way": 1, "H_moves_Å": [2.22], "film's_change": {"furthest_move": "O by 0.53 Å", "move_over_0.5_Å": "1 O"}, "saddle": {"its_unstable_mode_moves_most": "H", "hydrogen": [{"nearest_O_Å": 1.512, "its_metals": "Ga at 1.86 Å (3 O), Ga at 1.96 Å (3 O)", "Bader_charge_e": -0.04}], "atoms_within_3.5_Å_of_the_moving_H_xyz": "H 0.00 0.00 0.00; O -0.42 1.45 -0.03; Ga -0.92 -1.61 -0.04; Ga 1.60 -1.06 -0.40; Ga -1.50 1.09 -1.53; O -2.23 -0.53 -0.86; O 2.42 0.40 0.35; Zn 1.44 2.08 0.31; O -1.84 -1.40 1.58; O -0.37 0.71 -2.87; O 2.10 -1.33 -2.13; O 2.22 -2.36 0.75; Zn -1.43 2.80 1.13; Ga -3.23 -0.20 1.14; Ga 2.66 0.17 2.18; O 1.44 -1.03 3.00; O -1.00 -3.27 -0.67", "imaginary_wavenumber_cm⁻¹": 1121}, "end": {"hydrogen_is": "a hydroxyl", "hydrogen": [{"nearest_O_Å": 0.971, "next_O_Å": 2.38, "between_those_O_Å": 2.94, "nearest_O's_metals": "Ga at 1.96 Å (4 O), Zn at 2.04 Å (5 O), Zn at 2.23 Å (5 O)", "Bader_charge_e": 0.58}], "trapped_electrons": {"of_the_highest_filled_level": "Ga with 3 O has 18% (and gains 0.72 e), Ga with 3 O has 16% (and gains 0.53 e)", "closest_of_those_metals": "Ga–Ga at 2.42 Å, against 3.30 in the perfect film"}}, "end_over_the_start_eV": {"r²SCAN": -0.69, "HSE06": -0.75, "DD-PBE0": -0.72, "HISS": -0.66, "HSE06, relaxed": -0.76}, "barrier_eV": {"r²SCAN": 0.81, "HSE06": 0.88, "DD-PBE0": 0.96, "HISS": 1.12, "HSE06, relaxed": 0.88}, "barrier's_range_across_methods": {"eV": 0.3, "percent_of_their_mean": 33}, "zero-point_change_eV": -0.1, "rates": {"100 °C": {"prefactor_THz": 110.0, "log10_of_the_rate_per_second": {"r²SCAN": 3.0, "HSE06": 2.2, "DD-PBE0": 1.1, "HISS": -1.0, "HSE06, relaxed": 2.2}, "range_in_decades": 4.1, "H's_rate_over_D's": 3.5}, "250 °C": {"prefactor_THz": 34.0, "log10_of_the_rate_per_second": {"r²SCAN": 5.7, "HSE06": 5.1, "DD-PBE0": 4.3, "HISS": 2.8, "HSE06, relaxed": 5.1}, "range_in_decades": 2.9, "H's_rate_over_D's": 2.2}, "400 °C": {"prefactor_THz": 21.0, "log10_of_the_rate_per_second": {"r²SCAN": 7.2, "HSE06": 6.8, "DD-PBE0": 6.1, "HISS": 5.0, "HSE06, relaxed": 6.8}, "range_in_decades": 2.3, "H's_rate_over_D's": 1.9}}}, {"hop": "H moves among the metals", "saddles_on_the_way": 2, "H_moves_Å": [2.81], "film's_change": {"furthest_move": "O by 1.73 Å", "move_over_0.5_Å": "5 O and 1 Zn", "bonds_broken": "2 Ga–O and 1 Zn–O", "bonds_made": "4 Ga–O and 2 Zn–O"}, "saddle": {"its_unstable_mode_moves_most": "O", "hydrogen": [{"nearest_O_Å": 2.214, "its_metals": "Ga at 1.56 Å (3 O)", "Bader_charge_e": -0.34}], "moving_O's_metals": "Ga at 1.75 Å (3 O), Ga at 1.79 Å (4 O)", "atoms_within_3.5_Å_of_the_moving_O_xyz": "O 0.00 0.00 0.00; Ga 0.68 1.25 -1.00; Ga -0.25 -0.28 1.75; H -1.52 -0.67 -1.46; Ga -2.50 0.31 -0.75; O 0.23 1.35 2.48; O 1.12 2.75 -0.15; O -1.85 -1.25 2.05; O 0.88 1.02 -2.73; O 0.66 -1.72 2.44; O 2.43 -1.99 0.02; O 0.44 -1.94 -2.47; O -3.19 0.72 0.92; Ga 1.41 2.59 1.70", "imaginary_wavenumber_cm⁻¹": 152}, "end": {"hydrogen_is": "H on metal", "hydrogen": [{"nearest_O_Å": 2.291, "its_metals": "Ga at 1.73 Å (4 O), Ga at 1.82 Å (4 O)", "Bader_charge_e": -0.43}]}, "end_over_the_start_eV": {"r²SCAN": 0.54, "HSE06": 0.54, "DD-PBE0": 0.53, "HISS": 0.58, "HSE06, relaxed": 0.53}, "barrier_eV": {"r²SCAN": 0.83, "HSE06": 0.81, "DD-PBE0": 0.79, "HISS": 0.79, "HSE06, relaxed": 0.8}, "barrier's_range_across_methods": {"eV": 0.05, "percent_of_their_mean": 6}, "zero-point_change_eV": -0.01, "rates": {"100 °C": {"prefactor_THz": 2.9, "log10_of_the_rate_per_second": {"r²SCAN": 1.2, "HSE06": 1.6, "DD-PBE0": 1.8, "HISS": 1.8, "HSE06, relaxed": 1.7}, "range_in_decades": 0.6, "H's_rate_over_D's": 1.1}, "250 °C": {"prefactor_THz": 2.8, "log10_of_the_rate_per_second": {"r²SCAN": 4.4, "HSE06": 4.7, "DD-PBE0": 4.9, "HISS": 4.8, "HSE06, relaxed": 4.7}, "range_in_decades": 0.4, "H's_rate_over_D's": 1.1}, "400 °C": {"prefactor_THz": 2.7, "log10_of_the_rate_per_second": {"r²SCAN": 6.2, "HSE06": 6.4, "DD-PBE0": 6.5, "HISS": 6.5, "HSE06, relaxed": 6.4}, "range_in_decades": 0.3, "H's_rate_over_D's": 1.1}}}]}], "note_on_the_runs": "A run of rough relaxations has up to four, with the time of all and the steps of the longest.", "run_times": ["rough r²SCAN relaxations of a search, in our DFT code, 18 runs (174 atoms): 470 to 1,775 s each on 4 vCPUs (AMD EPYC, Intel Xeon).", "rough r²SCAN bands, with their saddles and descents, in our DFT code, 35 runs (174 atoms): 696 to 4,575 s each on 4 vCPUs (AMD EPYC, Intel Xeon).", "r²SCAN saddle search and single point, in our DFT code, 3 runs (174 atoms): 181 to 246 s each on 8 vCPUs (AMD EPYC).", "single points in HSE06, DD-PBE0, HISS, with the search for lower states, in our DFT code, 6 runs (174 atoms): 38 to 49 s each on one H100.", "HSE06 saddle search and single point, in our DFT code, 3 runs (174 atoms): 25 to 31 s each on one H100.", "r²SCAN relaxation and single point, in our DFT code, 3 runs (174 atoms): 153 to 195 s each on 8 vCPUs (AMD EPYC).", "HSE06 relaxation and single point, in our DFT code, 3 runs (174 atoms): 22 to 27 s each on one H100.", "the whole cell's rough r²SCAN force constants, by finite differences, in our DFT code, 5 runs (174 atoms): 171 to 250 s each on one H100.", "single points in r²SCAN, HSE06, DD-PBE0, HISS, with the search for lower states, in our DFT code, 2 runs (174 atoms): 44 to 51 s each on one H100."]}